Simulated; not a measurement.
{"material": "Pm-3m BaNbO₃(100) on I4/mcm CsN₃(110)", "family": "metals on semiconductors and insulators", "design": {"substrate": "CsN3", "film": "BaNbO3", "fit": 1}, "method": "One abrupt interface between two stoichiometric slabs in vacuum, at 0 K, with the film strained to the substrate. Indices are on the axes of each space group's standard setting. Each crystal was relaxed beforehand in r²SCAN+rVV10 in VASP. The learned potential PET-MAD ranked its faces and endings, and with D3 chose the arrangement, and but for magnetic metals and some other magnets set the film's thinning and inner displacements and each slab's far face, which DFT holds as they are. r²SCAN+rVV10 in our DFT code (PAW, 480 eV, dipole correction) relaxed up to 6 Å on each side of the interface, and the same atoms of each slab alone, for up to three pairs of endings. The values are those of the pair with the highest work of separation less the cost of its two cuts, which is the potential's less what the bare slabs gain in DFT. Band edges are those of the unstrained bulk crystals in HSE06, plus any spin–orbit shift from r²SCAN in VASP, lined up by the atoms' potentials in each slab's middle, and followed to the interface along any field there.", "check_against_measurements": {"summary": "The barriers were compared with published measurements on 249 pairs, whatever face was measured and with a pair's two barriers related by its measured gap, and were 0.45 eV off for electrons and 0.53 for holes (root mean square), with the largest misses on wide gaps. Their differences between two substrates under one metal beat predicting none, though for electrons only narrowly without the gaps of over 5 eV, but those between two metals on one substrate didn't: they were 0.44 eV off against 0.38, though 70% of those measured at 0.2 eV or more had the right sign. The works were compared with those of 62 pairs, mostly from liquid drops on ceramics or glass and then raised by 28% (the median by which the solid metals' calculated surface energies exceed their liquids' measured surface tensions), and were 0.76 J/m² too high on average, most of all on nitrides, SiC and diamond, and their differences were worse than predicting none (1.04 against 0.54 J/m²). The dipole is unchecked. Where two metals' barriers were calculated to differ by 0.65 eV or more, the measured difference was typically a third of that, so a ranking of metals is the calculation's, and may not hold in real contacts. The 25 electron barriers that were calculated at 0.6 eV or less, with 1.5 eV or more for holes, were 0.5 eV too low on average. About a fifth of the library was added after this comparison: most of its magnets, ordered alloys and semimetals, every crystal of over 24 atoms, and those with Pr, Nd or a noble gas. Eleven electron barriers with those metals, seven of them Cr's, were then 0.77 eV off, or 0.43 without Cr on BN, which was 2.2 eV too low. Three more were stopped unfinished.", "properties": {"electron barrier": {"bar": "missed, with an error in a change of substrate of 0.63 eV, against a bar of 0.40 and 1.31 for predicting no change", "least_change_taken_as_resolved": "0.65 eV"}, "hole barrier": {"bar": "missed, with an error in a change of substrate of 0.80 eV, against a bar of 0.40 and 1.71 for predicting no change", "least_change_taken_as_resolved": "0.8 eV"}}, "failed": {"a barrier's change between two metals on one substrate": "an error of 0.44 eV, against a bar of 0.40 and 0.38 for predicting no change", "work of separation": "an error in a change of 1.04 J/m², against a bar of 0.45 and 0.54 for predicting no change"}}, "known_limit": "Against measurements of liquid metals on crystals with a gap, this method's works of separation did worse than predicting no change. They are those of ideal, clean faces, and can be many times the measured ones, above all on diamond, SiC and nitrides. Our DFT code often warns that a k-mesh, which is shifted off Γ, lacks the crystal's symmetry. For 107 bulk crystals with that warning, the HSE06 gaps were within 0.1 eV of VASP's. Its effect on the slabs is untested.", "warnings": ["BaNbO₃ is taken to have no magnetic order, and so has no spin here, whether or not r²SCAN would give it a moment.", "Nothing tests how far the two crystals would react in time, or whether this interface could be grown. Other faces, endings or oxygen contents can give very different values."], "caution": "Some of these results are doubtful; see the notes after them.", "substrate": {"formula": "CsN3", "space_group": "I4/mcm", "lattice_lengths_A": [6.496, 6.496, 7.977], "face": "(110)", "cells_in_the_ending": 1, "outer_planes_before_relaxing": "Cs, N at 1.1 Å, N₄ at 2.3 Å (the cut goes through a plane of Cs₂, and leaves it partly filled, with Cs)", "on_the_relaxed_bare_face": "each element's outermost atom lies at a depth of 0.0 Å for Cs and 0.7 Å for N", "hse06_gap_eV": 5.4, "r2scan_rvv10_gap_without_spin_orbit_coupling_eV": 4.51, "spin_orbit_coupling_included": true, "bare_ionisation_energy_eV": 4.07, "bare_electron_affinity_eV": -1.34}, "film": {"formula": "BaNbO3", "space_group": "Pm-3m", "lattice_lengths_A": [4.087, 4.087, 4.087], "face": "(100)", "cells_in_the_ending": 1, "outer_planes_before_relaxing": "NbO₂, BaO at 2.0 Å", "on_the_relaxed_bare_face": "each element's outermost atom lies at a depth of 0.0 Å for O, 0.1 Å for Nb and 2.0 Å for Ba", "note": "The lattice lengths are the unstrained crystal's, and the bare levels the strained film's.", "bare_work_function_eV": 2.32}, "fit": "9 cells of BaNbO₃(100) on 4 of CsN₃(110), with [010] along [1-1-1], in 146.6 Å² and 263 atoms; the film is strained by +0.1% and −2.6% in the plane and +0.9% along its normal", "values": {"electron_barrier_eV": 0.87, "hole_barrier_eV": 4.54, "work_of_separation_J_per_m2": 0.51, "shortest_distance_across_A": 2.17, "interface_dipole_eV": 2.79}, "standard_errors": {"electron_barrier_eV": 0.08, "hole_barrier_eV": 0.08, "interface_dipole_eV": 0.08}, "definitions": {"electron_barrier_eV": "The substrate's conduction edge less the Fermi level.", "hole_barrier_eV": "The Fermi level less the substrate's valence edge.", "work_of_separation_J_per_m2": "The energy to part the interface into two relaxed slabs, with the film still strained.", "shortest_distance_across_A": "The shortest distance between an atom of the substrate and one of the film.", "interface_dipole_eV": "How far joining raises the film's levels against the substrate's, from where a common vacuum level puts them.", "standard_errors": "Rough allowances for tied endings, a field in a slab, charge in r²SCAN's bands or a semimetal's gap on the k-mesh. They aren't statistical, and leave out the method's own error."}, "search": ["the learned potential PET-MAD, with D3's dispersion, relaxed 32 placings of 2 pairs of endings, and has a work of separation of 0.66 J/m² for this one", "CsN₃ ends, before relaxing and in one cell of its face, in Cs, N at 1.1 Å, N₄ at 2.3 Å (the cut goes through a plane of Cs₂, and leaves it partly filled, with Cs)", "BaNbO₃ ends, before relaxing and in one cell of its face, in NbO₂, BaO at 2.0 Å"], "other_endings": ["in the same DFT with BaNbO₃ ending in BaO, NbO₂ at 2.0 Å, which ranks 0.24 J/m² behind: electron barrier 0.15 eV, hole barrier 5.25 eV, dipole +3.55 eV and work of separation 0.24 J/m², with a bare work function of 2.37 eV for BaNbO₃ and Ba–N nearest across (its joined cell's furthest atom, of N, moved 2.81 Å; less sure, for a field in a slab and a rearranged joined cell)"], "bonding": "shortest distance across 2.17 Å (Nb–N, the film's atom first); contacts within 1.17 times their covalent radii and 0.7 Å of both atoms' shortest: Nb–N 2.7 per nm² at 2.17–2.23 Å, O–Cs 8.2 per nm² at 3.02–3.35 Å, Nb–Cs 2.0 per nm² at 3.13–3.81 Å", "structure": {"cell_A": [[-12.167, 0.0, 0.0], [-4.376, -12.047, 0.0], [0.0, 0.0, 44.8]], "symbols": "Cs N N N N N N Cs Cs N N N N N N Cs Cs N N N N N N Cs Cs N N N N N N Cs Cs N N N N N N Cs Cs N N N N N N Cs Cs N N N N N N Cs Cs N N N N N N Cs Cs N N N N N N Cs Cs N N N N N N Cs Cs N N N N N N Cs Cs N N N N N N Cs Cs N N N N N N Cs Cs N N N N N N Cs Cs N N N N N N Cs Cs N N N N N N Cs Ba O Nb O O Ba O Nb O O Ba O Nb O O Ba O Nb O O Ba O Nb O O Ba O Nb O O Ba O Nb O O Ba O Nb O O Ba O Nb O O Ba O Nb O O Ba O Nb O O Ba O Nb O O Ba O Nb O O Ba O Nb O O Ba O Nb O O Ba O Nb O O Ba O Nb O O Ba O Nb O O Ba O Nb O O Ba O Nb O O Ba O Nb O O Ba O Nb O O Ba O Nb O O Ba O Nb O O Ba O Nb O O Ba O Nb O O Ba O Nb O O", "substrate_atoms": 128, "positions_from_the_learned_potential_A": [[-10.0, -4.54, 7.17], [-10.45, -1.54, 7.96], [-10.45, -1.53, 9.13], [-6.96, -4.51, 9.29], [-7.95, -3.88, 9.29], [-5.96, -5.14, 9.29], [-10.44, -1.51, 10.31], [-7.4, -1.5, 11.46], [-10.01, -4.51, 11.64], [-6.96, -4.52, 12.68], [-6.96, -4.52, 13.87], [-10.43, -1.51, 13.87], [-11.33, -0.73, 13.87], [-9.54, -2.28, 13.87], [-6.96, -4.52, 15.05], [-10.01, -4.52, 16.16], [-7.39, -1.51, 16.16], [-10.43, -1.51, 17.28], [-10.43, -1.51, 18.46], [-6.96, -4.52, 18.46], [-7.86, -3.74, 18.46], [-6.07, -5.29, 18.46], [-10.43, -1.51, 19.65], [-7.38, -1.54, 20.76], [-10.13, -4.52, 20.71], [-5.86, -3.64, 22.93], [-5.41, -3.73, 24.0], [-10.34, -1.92, 22.94], [-11.26, -1.21, 22.78], [-9.42, -2.63, 23.1], [-5.02, -3.83, 25.11], [-7.23, -1.57, 24.89], [-3.91, -4.54, 7.17], [-4.37, -1.54, 7.96], [-4.37, -1.53, 9.13], [-13.04, -4.51, 9.29], [-1.87, -3.88, 9.29], [-12.05, -5.14, 9.29], [-4.36, -1.51, 10.31], [-1.32, -1.5, 11.46], [-3.93, -4.51, 11.64], [-13.05, -4.52, 12.68], [-13.05, -4.52, 13.87], [-4.35, -1.51, 13.87], [-5.24, -0.73, 13.87], [-3.46, -2.28, 13.87], [-13.05, -4.52, 15.05], [-3.92, -4.52, 16.16], [-1.31, -1.51, 16.16], [-4.35, -1.51, 17.28], [-4.35, -1.51, 18.46], [-13.05, -4.52, 18.46], [-1.77, -3.74, 18.46], [-12.15, -5.29, 18.46], [-4.35, -1.51, 19.65], [-1.24, -1.56, 20.49], [-3.78, -4.44, 20.77], [-13.11, -4.56, 22.92], [-13.19, -4.19, 24.02], [-4.02, -1.14, 23.13], [-4.8, -0.35, 23.51], [-3.22, -1.92, 22.78], [-13.3, -3.8, 25.13], [-1.35, -0.47, 24.49], [-9.14, -10.57, 7.17], [-9.6, -7.56, 7.96], [-9.6, -7.55, 9.13], [-6.1, -10.53, 9.29], [-7.1, -9.91, 9.29], [-5.11, -11.16, 9.29], [-9.59, -7.54, 10.31], [-6.55, -7.52, 11.46], [-9.15, -10.54, 11.64], [-6.11, -10.54, 12.68], [-6.11, -10.54, 13.87], [-9.58, -7.53, 13.87], [-10.47, -6.75, 13.87], [-8.68, -8.31, 13.87], [-6.11, -10.54, 15.05], [-9.15, -10.54, 16.16], [-6.54, -7.53, 16.16], [-9.58, -7.53, 17.28], [-9.58, -7.53, 18.46], [-6.11, -10.54, 18.46], [-7.0, -9.76, 18.46], [-5.22, -11.32, 18.46], [-9.58, -7.53, 19.65], [-6.53, -7.59, 20.64], [-9.23, -10.58, 20.8], [-5.39, -9.62, 23.35], [-5.35, -8.96, 24.31], [-9.43, -7.65, 22.98], [-10.19, -6.76, 22.85], [-8.65, -8.52, 23.12], [-5.31, -8.23, 25.23], [-7.35, -6.01, 24.61], [-15.23, -10.57, 7.17], [-3.52, -7.56, 7.96], [-3.51, -7.55, 9.13], [-12.19, -10.53, 9.29], [-13.18, -9.91, 9.29], [-11.19, -11.16, 9.29], [-3.51, -7.54, 10.31], [-12.63, -7.52, 11.46], [-15.24, -10.54, 11.64], [-12.19, -10.54, 12.68], [-12.19, -10.54, 13.87], [-3.5, -7.53, 13.87], [-4.39, -6.75, 13.87], [-14.77, -8.31, 13.87], [-12.19, -10.54, 15.05], [-15.24, -10.54, 16.16], [-12.62, -7.53, 16.16], [-3.5, -7.53, 17.28], [-3.5, -7.53, 18.46], [-12.19, -10.54, 18.46], [-13.09, -9.76, 18.46], [-11.3, -11.32, 18.46], [-3.5, -7.53, 19.65], [-12.68, -7.48, 20.57], [-15.3, -10.5, 20.96], [-12.83, -10.8, 23.12], [-13.3, -11.12, 24.14], [-3.68, -7.15, 22.84], [-4.66, -6.51, 22.83], [-14.87, -7.81, 22.82], [-13.75, -11.48, 25.16], [-12.46, -7.63, 24.45], [-11.35, -5.8, 37.58], [-13.34, -3.8, 37.63], [-13.33, -3.8, 35.6], [-11.31, -3.8, 35.6], [-13.39, -5.81, 35.6], [-11.36, -5.81, 33.5], [-13.33, -3.8, 33.53], [-13.33, -3.8, 31.44], [-11.31, -3.8, 31.46], [-13.39, -5.8, 31.47], [-11.37, -5.78, 29.34], [-13.32, -3.8, 29.37], [-13.33, -3.8, 27.28], [-11.28, -3.8, 27.38], [-13.39, -5.82, 27.37], [-11.25, -1.79, 37.58], [-5.44, -11.83, 37.63], [-5.44, -11.83, 35.6], [-15.58, -11.83, 35.6], [-1.11, -1.79, 35.6], [-11.26, -1.79, 33.5], [-5.44, -11.83, 33.53], [-5.44, -11.83, 31.49], [-15.57, -11.83, 31.47], [-1.12, -1.8, 31.47], [-11.25, -1.8, 29.34], [-5.46, -11.85, 29.46], [-5.44, -11.83, 27.54], [-15.6, -11.82, 27.46], [-1.12, -1.78, 27.4], [-15.52, -9.82, 37.58], [-5.33, -7.82, 37.63], [-5.33, -7.81, 35.6], [-3.3, -7.81, 35.6], [-5.38, -9.82, 35.6], [-15.52, -9.82, 33.5], [-5.33, -7.81, 33.53], [-5.33, -7.81, 31.45], [-3.31, -7.81, 31.48], [-5.38, -9.82, 31.47], [-15.53, -9.82, 29.38], [-5.34, -7.8, 29.39], [-5.31, -7.84, 27.33], [-3.29, -7.82, 27.43], [-5.4, -9.86, 27.48], [-3.24, -5.8, 37.58], [-5.23, -3.8, 37.63], [-5.22, -3.8, 35.6], [-3.2, -3.8, 35.6], [-5.28, -5.81, 35.6], [-3.25, -5.81, 33.5], [-5.22, -3.8, 33.53], [-5.23, -3.79, 31.44], [-3.2, -3.8, 31.45], [-5.28, -5.8, 31.46], [-3.28, -5.77, 29.32], [-5.25, -3.8, 29.35], [-5.18, -3.81, 27.28], [-3.18, -3.8, 27.41], [-5.29, -5.83, 27.34], [-3.14, -1.79, 37.58], [-9.49, -11.83, 37.63], [-9.49, -11.83, 35.6], [-7.46, -11.83, 35.6], [-5.17, -1.79, 35.6], [-3.14, -1.79, 33.5], [-9.49, -11.83, 33.53], [-9.49, -11.83, 31.46], [-7.47, -11.83, 31.48], [-5.17, -1.79, 31.45], [-3.16, -1.84, 29.33], [-9.49, -11.83, 29.39], [-9.48, -11.82, 27.44], [-7.47, -11.83, 27.4], [-5.17, -1.78, 27.35], [-7.41, -9.82, 37.58], [-9.39, -7.82, 37.63], [-9.39, -7.81, 35.6], [-7.36, -7.81, 35.6], [-9.44, -9.82, 35.6], [-7.41, -9.82, 33.5], [-9.39, -7.81, 33.53], [-9.39, -7.81, 31.47], [-7.35, -7.81, 31.46], [-9.44, -9.82, 31.46], [-7.41, -9.8, 29.37], [-9.39, -7.8, 29.41], [-9.38, -7.82, 27.46], [-7.38, -7.82, 27.37], [-9.44, -9.81, 27.36], [-7.3, -5.8, 37.58], [-9.28, -3.8, 37.63], [-9.28, -3.8, 35.6], [-7.25, -3.8, 35.6], [-9.33, -5.81, 35.6], [-7.31, -5.81, 33.5], [-9.28, -3.8, 33.53], [-9.27, -3.8, 31.47], [-7.25, -3.8, 31.46], [-9.33, -5.8, 31.46], [-7.26, -5.8, 29.31], [-9.26, -3.8, 29.38], [-9.29, -3.78, 27.44], [-7.27, -3.8, 27.27], [-9.33, -5.81, 27.31], [-7.19, -1.79, 37.58], [-13.55, -11.83, 37.63], [-13.55, -11.83, 35.6], [-11.52, -11.83, 35.6], [-9.22, -1.79, 35.6], [-7.2, -1.79, 33.5], [-13.55, -11.83, 33.53], [-13.55, -11.83, 31.44], [-11.52, -11.83, 31.46], [-9.22, -1.79, 31.46], [-7.2, -1.79, 29.3], [-13.54, -11.84, 29.39], [-13.59, -11.79, 27.34], [-11.52, -11.82, 27.36], [-9.23, -1.79, 27.34], [-11.46, -9.82, 37.58], [-13.44, -7.82, 37.63], [-13.44, -7.81, 35.6], [-11.41, -7.81, 35.6], [-13.49, -9.82, 35.6], [-11.47, -9.82, 33.5], [-13.44, -7.81, 33.53], [-13.44, -7.81, 31.49], [-11.41, -7.81, 31.48], [-13.49, -9.82, 31.47], [-11.48, -9.85, 29.35], [-13.43, -7.79, 29.45], [-13.47, -7.8, 27.53], [-11.41, -7.82, 27.4], [-13.5, -9.78, 27.44]], "relaxed_positions_A": [[-10.0, -4.54, 7.17], [-10.45, -1.54, 7.96], [-10.45, -1.53, 9.13], [-6.96, -4.51, 9.29], [-7.95, -3.88, 9.29], [-5.96, -5.14, 9.29], [-10.44, -1.51, 10.31], [-7.4, -1.5, 11.46], [-10.01, -4.51, 11.64], [-6.96, -4.52, 12.68], [-6.96, -4.52, 13.87], [-10.43, -1.51, 13.87], [-11.33, -0.73, 13.87], [-9.54, -2.28, 13.87], [-6.96, -4.52, 15.05], [-10.01, -4.52, 16.16], [-7.39, -1.51, 16.16], [-10.43, -1.51, 17.28], [-10.43, -1.51, 18.46], [-6.96, -4.52, 18.46], [-7.86, -3.74, 18.46], [-6.07, -5.29, 18.46], [-10.43, -1.51, 19.65], [-7.35, -1.53, 20.92], [-10.12, -4.48, 20.77], [-5.95, -3.7, 22.85], [-5.47, -3.77, 23.93], [-10.37, -1.87, 22.93], [-11.29, -1.15, 22.78], [-9.45, -2.59, 23.07], [-5.06, -3.83, 25.02], [-7.25, -1.61, 24.96], [-3.91, -4.54, 7.17], [-4.37, -1.54, 7.96], [-4.37, -1.53, 9.13], [-13.04, -4.51, 9.29], [-1.87, -3.88, 9.29], [-12.05, -5.14, 9.29], [-4.36, -1.51, 10.31], [-1.32, -1.5, 11.46], [-3.93, -4.51, 11.64], [-13.05, -4.52, 12.68], [-13.05, -4.52, 13.87], [-4.35, -1.51, 13.87], [-5.24, -0.73, 13.87], [-3.46, -2.28, 13.87], [-13.05, -4.52, 15.05], [-3.92, -4.52, 16.16], [-1.31, -1.51, 16.16], [-4.35, -1.51, 17.28], [-4.35, -1.51, 18.46], [-13.05, -4.52, 18.46], [-1.77, -3.74, 18.46], [-12.15, -5.29, 18.46], [-4.35, -1.51, 19.65], [-1.21, -1.56, 20.54], [-3.73, -4.47, 20.87], [-13.06, -4.43, 22.77], [-13.17, -4.12, 23.9], [-4.16, -1.19, 22.93], [-5.0, -0.42, 23.23], [-3.3, -1.95, 22.65], [-13.28, -3.83, 25.04], [-1.51, -0.61, 24.55], [-9.14, -10.57, 7.17], [-9.6, -7.56, 7.96], [-9.6, -7.55, 9.13], [-6.1, -10.53, 9.29], [-7.1, -9.91, 9.29], [-5.11, -11.16, 9.29], [-9.59, -7.54, 10.31], [-6.55, -7.52, 11.46], [-9.15, -10.54, 11.64], [-6.11, -10.54, 12.68], [-6.11, -10.54, 13.87], [-9.58, -7.53, 13.87], [-10.47, -6.75, 13.87], [-8.68, -8.31, 13.87], [-6.11, -10.54, 15.05], [-9.15, -10.54, 16.16], [-6.54, -7.53, 16.16], [-9.58, -7.53, 17.28], [-9.58, -7.53, 18.46], [-6.11, -10.54, 18.46], [-7.0, -9.76, 18.46], [-5.22, -11.32, 18.46], [-9.58, -7.53, 19.65], [-6.5, -7.56, 20.74], [-9.19, -10.56, 20.81], [-5.4, -9.72, 23.33], [-5.38, -9.02, 24.27], [-9.36, -7.64, 22.87], [-10.15, -6.76, 22.77], [-8.56, -8.49, 22.99], [-5.34, -8.27, 25.18], [-7.37, -6.0, 24.81], [-15.23, -10.57, 7.17], [-3.52, -7.56, 7.96], [-3.51, -7.55, 9.13], [-12.19, -10.53, 9.29], [-13.18, -9.91, 9.29], [-11.19, -11.16, 9.29], [-3.51, -7.54, 10.31], [-12.63, -7.52, 11.46], [-15.24, -10.54, 11.64], [-12.19, -10.54, 12.68], [-12.19, -10.54, 13.87], [-3.5, -7.53, 13.87], [-4.39, -6.75, 13.87], [-14.77, -8.31, 13.87], [-12.19, -10.54, 15.05], [-15.24, -10.54, 16.16], [-12.62, -7.53, 16.16], [-3.5, -7.53, 17.28], [-3.5, -7.53, 18.46], [-12.19, -10.54, 18.46], [-13.09, -9.76, 18.46], [-11.3, -11.32, 18.46], [-3.5, -7.53, 19.65], [-12.64, -7.53, 20.68], [-15.31, -10.47, 21.18], [-12.8, -10.77, 23.06], [-13.24, -11.1, 24.1], [-3.65, -7.16, 22.85], [-4.64, -6.53, 22.85], [-14.82, -7.78, 22.83], [-13.68, -11.47, 25.13], [-12.46, -7.13, 24.56], [-11.36, -5.81, 37.57], [-13.35, -3.8, 37.63], [-13.34, -3.8, 35.59], [-11.32, -3.8, 35.6], [-13.4, -5.81, 35.59], [-11.37, -5.81, 33.5], [-13.34, -3.8, 33.52], [-13.34, -3.8, 31.42], [-11.31, -3.8, 31.44], [-13.4, -5.81, 31.46], [-11.38, -5.79, 29.32], [-13.33, -3.81, 29.35], [-13.34, -3.8, 27.27], [-11.29, -3.81, 27.34], [-13.4, -5.83, 27.34], [-11.26, -1.79, 37.57], [-5.45, -11.84, 37.63], [-5.45, -11.83, 35.59], [-15.59, -11.83, 35.6], [-1.12, -1.79, 35.59], [-11.26, -1.8, 33.5], [-5.45, -11.83, 33.52], [-5.45, -11.84, 31.49], [-15.58, -11.84, 31.46], [-1.13, -1.8, 31.46], [-11.25, -1.81, 29.32], [-5.47, -11.87, 29.45], [-5.44, -11.83, 27.54], [-15.61, -11.83, 27.42], [-1.12, -1.79, 27.36], [-15.53, -9.82, 37.57], [-5.34, -7.82, 37.63], [-5.34, -7.82, 35.59], [-3.31, -7.82, 35.6], [-5.39, -9.83, 35.59], [-15.53, -9.83, 33.5], [-5.34, -7.82, 33.52], [-5.34, -7.82, 31.43], [-3.32, -7.81, 31.46], [-5.4, -9.82, 31.46], [-15.53, -9.82, 29.36], [-5.35, -7.8, 29.38], [-5.32, -7.86, 27.31], [-3.31, -7.83, 27.42], [-5.4, -9.86, 27.47], [-3.25, -5.81, 37.57], [-5.23, -3.8, 37.63], [-5.23, -3.8, 35.59], [-3.21, -3.8, 35.6], [-5.28, -5.81, 35.59], [-3.26, -5.81, 33.5], [-5.23, -3.8, 33.52], [-5.24, -3.8, 31.42], [-3.21, -3.8, 31.43], [-5.29, -5.81, 31.45], [-3.29, -5.78, 29.3], [-5.26, -3.81, 29.34], [-5.18, -3.83, 27.25], [-3.19, -3.81, 27.34], [-5.3, -5.84, 27.27], [-3.15, -1.79, 37.57], [-9.5, -11.84, 37.63], [-9.5, -11.83, 35.59], [-7.47, -11.83, 35.6], [-5.18, -1.79, 35.59], [-3.15, -1.8, 33.5], [-9.5, -11.83, 33.52], [-9.5, -11.84, 31.46], [-7.48, -11.84, 31.47], [-5.18, -1.8, 31.45], [-3.16, -1.85, 29.3], [-9.5, -11.84, 29.39], [-9.49, -11.83, 27.45], [-7.48, -11.83, 27.38], [-5.18, -1.78, 27.3], [-7.41, -9.82, 37.57], [-9.4, -7.82, 37.63], [-9.4, -7.82, 35.59], [-7.37, -7.82, 35.6], [-9.45, -9.83, 35.59], [-7.42, -9.83, 33.5], [-9.39, -7.82, 33.52], [-9.4, -7.81, 31.47], [-7.37, -7.81, 31.46], [-9.45, -9.82, 31.46], [-7.41, -9.8, 29.35], [-9.41, -7.79, 29.4], [-9.4, -7.84, 27.45], [-7.4, -7.83, 27.35], [-9.44, -9.83, 27.38], [-7.31, -5.81, 37.57], [-9.29, -3.8, 37.63], [-9.29, -3.8, 35.59], [-7.26, -3.8, 35.6], [-9.34, -5.81, 35.59], [-7.32, -5.81, 33.5], [-9.29, -3.8, 33.52], [-9.28, -3.81, 31.46], [-7.26, -3.8, 31.45], [-9.34, -5.81, 31.46], [-7.27, -5.8, 29.28], [-9.26, -3.82, 29.37], [-9.31, -3.79, 27.42], [-7.28, -3.81, 27.22], [-9.35, -5.82, 27.29], [-7.2, -1.79, 37.57], [-13.56, -11.84, 37.63], [-13.56, -11.83, 35.59], [-11.53, -11.83, 35.6], [-9.23, -1.79, 35.59], [-7.21, -1.8, 33.5], [-13.56, -11.83, 33.52], [-13.56, -11.84, 31.42], [-11.53, -11.84, 31.45], [-9.23, -1.8, 31.45], [-7.21, -1.8, 29.28], [-13.55, -11.85, 29.38], [-13.6, -11.78, 27.31], [-11.52, -11.81, 27.34], [-9.24, -1.8, 27.31], [-11.47, -9.82, 37.57], [-13.45, -7.82, 37.63], [-13.45, -7.82, 35.59], [-11.42, -7.82, 35.6], [-13.5, -9.83, 35.59], [-11.48, -9.83, 33.5], [-13.45, -7.82, 33.52], [-13.45, -7.81, 31.48], [-11.42, -7.81, 31.47], [-13.5, -9.83, 31.46], [-11.49, -9.85, 29.34], [-13.44, -7.79, 29.45], [-13.48, -7.82, 27.52], [-11.43, -7.83, 27.37], [-13.52, -9.79, 27.43]], "largest_force_eV_per_A": 0.079}, "notes_on_the_results": {"warnings": ["The slab of CsN₃ carries a field, by which its levels are put 0.54 eV lower at the interface than in its middle. The values are less sure for that.", "CsN₃'s bare levels, and so the dipole, are those of its partly filled plane, and may be far from a real surface's. So may the line-up, where the crystals hardly bond.", "The joined cell has rearranged, moving an atom of N in CsN₃ by 2.6 Å, and another search could end elsewhere."]}, "run_times": ["structure search with the learned potential PET-MAD and D3 (263 atoms): 1,255 s on 16 vCPUs (AMD EPYC).", "r²SCAN+rVV10 potentials and edges of a bulk crystal in our DFT code (8 atoms): 6 s on 16 vCPUs (AMD EPYC).", "HSE06 band edges of a bulk crystal in our DFT code (8 atoms): 7 s on 16 vCPUs (AMD EPYC).", "r²SCAN+rVV10 relaxation of a slab in our DFT code, 6 runs (135 to 263 atoms): 423 to 12,989 s each on 16 vCPUs (AMD EPYC, Intel Xeon).", "r²SCAN+rVV10 single point of a slab in our DFT code, 2 runs (263 atoms): 2,118 to 7,764 s each on 60 vCPUs (AMD EPYC, Intel Xeon).", "r²SCAN+rVV10 relaxation of a slab in our DFT code (128 atoms): 88 s on 16 vCPUs (AMD EPYC).", "r²SCAN+rVV10 single point of a slab in our DFT code (128 atoms): 173 s on 16 vCPUs (AMD EPYC).", "r²SCAN+rVV10 single point of a slab in our DFT code, 2 runs (135 atoms): 1,261 to 3,998 s each on 16 vCPUs (Intel Xeon)."]}